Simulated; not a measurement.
{"formula": "LaMgNiSn2", "space_group": "P4/nmm", "property": "plasma frequency and Fermi velocity", "method": {"name": "r²SCAN", "program": "The DFT code and BoltzTraP2 26.3.1", "known_error": "In our tests on 28 metals, its plasma frequencies missed the measured ones by 13% in the median and were mostly too high, most of all in the magnets Fe and FeSn, at 1.7 and 2.6 times the measured."}, "notes": ["BoltzTraP2 interpolated the bands from 228 irreducible k-points. The sums over the Fermi surface are at 300 K, without spin–orbit coupling. The plasma frequency is Drude's, unscreened. All electrons are taken to have one mean free path λ, which isn't calculated. Correlations that make electrons heavier are left out."], "values": {"plasma_frequency_eV": 3.53, "rms_fermi_velocity_1e5_m_per_s": 5.52, "resistivity_times_mean_free_path_1e-16_ohm_m2": 24.0, "lowest_plasma_frequency_eV": 1.8, "highest_plasma_frequency_eV": 4.13, "resistivity_times_mean_free_path_along_best_axis_1e-16_ohm_m2": 18.0, "resistivity_times_mean_free_path_along_worst_axis_1e-16_ohm_m2": 71.5}, "structure": {"origin_choice": 2, "cell": {"a": 4.548, "c": 11.197}, "sites": [["La", "2c", 0.25, 0.25, 0.2751], ["Mg", "2a", 0.75, 0.25, 0], ["Ni", "2c", 0.25, 0.25, 0.6103], ["Sn", "2b", 0.75, 0.25, 0.5], ["Sn", "2c", 0.25, 0.25, 0.8355]], "relaxed_in": "r²SCAN", "starting_structure": "a guess, made by putting other elements into another crystal's structure, and relaxing or resizing it with learned potentials"}, "ground_state": {"method": "r²SCAN", "program": "dft", "energy_above_hull_meV_per_atom": 0, "magnetic_order": "none"}, "notes_on_the_results": {"notes": ["The plasma frequency is 4.13 eV in the ab plane and 1.80 along c, with a root mean square of 3.53. On their own k-mesh, these sums have 0.36 states per eV and atom at the Fermi level.", "The resistivity times λ is 18.0 × 10⁻¹⁶ Ω m² in the ab plane and 71.5 along c, with a harmonic mean of 24.0."]}, "run_times": {"this_property": ["r²SCAN single point with band energies (10 atoms, 196 k-points, bands at 40 k-points): 18 s on 4 vCPUs (AMD EPYC).", "r²SCAN single point with band energies, 4 runs (10 atoms, 196 k-points): from 8 s (bands at 98 k-points) to 20 s (bands at 320 k-points) on 16 vCPUs (AMD EPYC), summing to 53 s.", "BoltzTraP2, band interpolation and Boltzmann transport, 3 runs (10 atoms, 6 bands): from 4 s (40 irreducible k-points) to 5 s (228 irreducible k-points) on 4 vCPUs (AMD EPYC), summing to 13 s.", "Together these used 16 vCPU-minutes."]}}